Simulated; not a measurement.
{"formula": "CrAt3", "space_group": "R-3", "property": "band gap", "method": {"name": "HSE06, without phonons or spin–orbit coupling", "program": "dft", "known_error": "In our tests on 44 magnetic insulators of 3d metals, HSE06 missed the measured gap, mostly an edge of absorption, by 0.7 eV on average, and was usually too wide."}, "notes": ["The least direct gap is taken within one spin.", "HSE06's band edges were sought on its k-mesh, at points where the ground state's bands lie at or near their edges, and where its own levels pointed to a narrower gap. So a place that symmetry doesn't fix is usually taken from those bands, and is only rough.", "HSE06 with spin–orbit coupling isn't set up here for magnets.", "Spin–orbit coupling, which is left out, may change this gap.", "Coordinates of k are in the reciprocal axes of the conventional cell.", "The remaining notes are on the crystal's structure and ground state.", "Nearly all the compounds of At from which the hull is built are copies of like elements' compounds, so a missing competing phase is likelier than usual.", "Spin–orbit coupling, left out unless a result names it, is strong in At. In our r²SCAN tests it raised four astatides' formation energies by 0.2 eV per At atom, lowered KAtF₄'s by as much, and narrowed the astatides' gaps by up to 0.9 eV.", "r²SCAN+rVV10 can choose the wrong magnetic order, or give one to a crystal that really has none."], "structure": {"cell": {"a": 7.114, "c": 20.324}, "sites": [["Cr", "6c", 0, 0, 0.1661], ["At", "18f", 0.0018, 0.3504, 0.4198]], "relaxed_in": "r²SCAN+rVV10", "starting_structure": "a guess, made by putting other elements into another crystal's structure, with its cell estimated from like compounds, by learned potentials and a fit to DFT's volumes"}, "values": {"band_gap_eV": 1.24, "gap_type": "indirect", "valence_top_at": "Γ", "conduction_bottom_at": "near k = (0.18, −0.12, 1.31)", "least_direct_gap_eV": 1.43, "least_direct_gap_at": "zone-boundary point k = (0, 0, 1.5)", "band_gap_with_spin_orbit_eV": null}, "ground_state": {"method": "r²SCAN+rVV10", "program": "dft", "energy_above_hull_meV_per_atom": 0, "band_gap_eV": 0.87, "band_gap_with_spin_orbit_eV": 0.0, "magnetic_order": "ferromagnetic"}, "notes_on_the_results": {"notes": ["Both edges belong to the majority spin."]}, "run_times": {"this_property": ["HSE06 single point with band energies (8 atoms, 25 k-points, bands at 5 k-points, spin-polarised): 93 s on 16 vCPUs (Intel Xeon).", "HSE06 single point (8 atoms, 25 k-points, spin-polarised): 28 s on 16 vCPUs (AMD EPYC).", "Together these used 32 vCPU-minutes."]}}